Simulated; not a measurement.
{"material": "P6₃/mmc V₂AlC(0001) on Pmc2₁ AlInN₂(100) [wurtzite (11-20)]", "family": "metals on semiconductors and insulators", "design": {"substrate": "AlInN2", "film": "V2AlC", "fit": 1}, "method": "One abrupt interface between two stoichiometric slabs in vacuum, at 0 K, with the film strained to the substrate. Indices are on the axes of each space group's standard setting. Each crystal was relaxed beforehand in r²SCAN+rVV10 in VASP. The learned potential PET-MAD ranked its faces and endings, and with D3 chose the arrangement, and but for magnetic metals and some other magnets set the film's thinning and inner displacements and each slab's far face, which DFT holds as they are. r²SCAN+rVV10 in our DFT code (PAW, 480 eV, dipole correction) relaxed up to 6 Å on each side of the interface, and the same atoms of each slab alone, for up to three pairs of endings. The values are those of the pair with the highest work of separation less the cost of its two cuts, which is the potential's less what the bare slabs gain in DFT. Band edges are those of the unstrained bulk crystals in HSE06, plus any spin–orbit shift from r²SCAN in VASP, lined up by the atoms' potentials in each slab's middle, and followed to the interface along any field there.", "check_against_measurements": {"summary": "The barriers were compared with published measurements on 249 pairs, whatever face was measured and with a pair's two barriers related by its measured gap, and were 0.45 eV off for electrons and 0.53 for holes (root mean square), with the largest misses on wide gaps. Their differences between two substrates under one metal beat predicting none, though for electrons only narrowly without the gaps of over 5 eV, but those between two metals on one substrate didn't: they were 0.44 eV off against 0.38, though 70% of those measured at 0.2 eV or more had the right sign. The works were compared with those of 62 pairs, mostly from liquid drops on ceramics or glass and then raised by 28% (the median by which the solid metals' calculated surface energies exceed their liquids' measured surface tensions), and were 0.76 J/m² too high on average, most of all on nitrides, SiC and diamond, and their differences were worse than predicting none (1.04 against 0.54 J/m²). The dipole is unchecked. Where two metals' barriers were calculated to differ by 0.65 eV or more, the measured difference was typically a third of that, so a ranking of metals is the calculation's, and may not hold in real contacts. The 25 electron barriers that were calculated at 0.6 eV or less, with 1.5 eV or more for holes, were 0.5 eV too low on average. About a fifth of the library was added after this comparison: most of its magnets, ordered alloys and semimetals, every crystal of over 24 atoms, and those with Pr, Nd or a noble gas. Eleven electron barriers with those metals, seven of them Cr's, were then 0.77 eV off, or 0.43 without Cr on BN, which was 2.2 eV too low. Three more were stopped unfinished.", "properties": {"electron barrier": {"bar": "missed, with an error in a change of substrate of 0.63 eV, against a bar of 0.40 and 1.31 for predicting no change", "least_change_taken_as_resolved": "0.65 eV"}, "hole barrier": {"bar": "missed, with an error in a change of substrate of 0.80 eV, against a bar of 0.40 and 1.71 for predicting no change", "least_change_taken_as_resolved": "0.8 eV"}}, "failed": {"a barrier's change between two metals on one substrate": "an error of 0.44 eV, against a bar of 0.40 and 0.38 for predicting no change", "work of separation": "an error in a change of 1.04 J/m², against a bar of 0.45 and 0.54 for predicting no change"}}, "known_limit": "Against measurements of liquid metals on crystals with a gap, this method's works of separation did worse than predicting no change. They are those of ideal, clean faces, and can be many times the measured ones, above all on diamond, SiC and nitrides.", "warnings": ["Under this face, AlInN₂'s ordered cell has planes with unlike shares of In and Al, where a random alloy's are alike. So its bare levels and the values belong to this ordering and ending, and needn't be the alloy's.", "AlInN₂ is a small ordered cell, which stands for a crystal whose mixed atoms are usually disordered. Its gap and band edges may differ from a random one's by a few tenths of an eV.", "Nothing tests how far the two crystals would react in time, or whether this interface could be grown. Other faces, endings or oxygen contents can give very different values."], "caution": "Some of these results are doubtful; see the notes after them.", "substrate": {"formula": "AlInN2", "space_group": "Pmc2_1", "lattice_lengths_A": [3.288, 5.762, 5.368], "face": "(100)", "cells_in_the_ending": 1, "outer_planes_before_relaxing": "In₂N₂, Al₂N₂ at 1.6 Å", "on_the_relaxed_bare_face": "each element's outermost atom lies at a depth of 0.0 Å for N, 0.0 Å for In and 1.6 Å for Al", "hse06_gap_eV": 2.51, "r2scan_rvv10_gap_without_spin_orbit_coupling_eV": 1.75, "spin_orbit_coupling_included": true, "bare_ionisation_energy_eV": 5.72, "bare_electron_affinity_eV": 3.2}, "film": {"formula": "V2AlC", "space_group": "P6_3/mmc", "lattice_lengths_A": [2.88, 2.88, 13.097], "face": "(0001)", "cells_in_the_ending": 1, "outer_planes_before_relaxing": "V, C at 1.1 Å, V at 2.3 Å", "on_the_relaxed_bare_face": "each element's outermost atom lies at a depth of 0.0 Å for V, 1.1 Å for C and 4.4 Å for Al", "note": "The lattice lengths are the unstrained crystal's, and the bare levels the strained film's.", "bare_work_function_eV": 4.88}, "fit": "13 cells of V₂AlC(0001) on 3 of AlInN₂(100), with [4-510] along [01-1], in 92.8 Å² and 248 atoms; the film is strained by +3.6% and −4.0% in the plane and +0.2% along its normal", "values": {"electron_barrier_eV": 0.02, "hole_barrier_eV": 2.5, "work_of_separation_J_per_m2": 3.3, "shortest_distance_across_A": 1.87, "interface_dipole_eV": 1.66}, "standard_errors": {"electron_barrier_eV": 0.2, "hole_barrier_eV": 0.2, "interface_dipole_eV": 0.2}, "definitions": {"electron_barrier_eV": "The substrate's conduction edge less the Fermi level.", "hole_barrier_eV": "The Fermi level less the substrate's valence edge.", "work_of_separation_J_per_m2": "The energy to part the interface into two relaxed slabs, with the film still strained.", "shortest_distance_across_A": "The shortest distance between an atom of the substrate and one of the film.", "interface_dipole_eV": "How far joining raises the film's levels against the substrate's, from where a common vacuum level puts them.", "standard_errors": "Rough allowances for tied endings, a field in a slab, charge in r²SCAN's bands or a semimetal's gap on the k-mesh. They aren't statistical, and leave out the method's own error."}, "search": ["the learned potential PET-MAD, with D3's dispersion, relaxed 64 placings of 4 pairs of endings, and has a work of separation of 3.61 J/m² for this one", "AlInN₂ ends, before relaxing and in one cell of its face, in In₂N₂, Al₂N₂ at 1.6 Å", "V₂AlC ends, before relaxing and in one cell of its face, in V, C at 1.1 Å, V at 2.3 Å", "AlInN₂'s indices are on its ordered cell's axes, and its (100) is the (11-20) face of its parent wurtzite"], "other_endings": ["in the same DFT with AlInN₂ ending in Al₂N₂, In₂N₂ at 1.6 Å, which ranks 0.29 J/m² behind: electron barrier 0.09 eV, hole barrier 2.43 eV, dipole +0.52 eV and work of separation 3.01 J/m², with a bare ionisation energy of 6.79 eV for AlInN₂ and V–N nearest across (its joined cell's furthest atom, of N, moved 1.50 Å; less sure, for charge in r²SCAN's own bands, a rearranged joined cell and the start of a reaction or of mixing)"], "bonding": "shortest distance across 1.87 Å (V–N, the film's atom first); contacts within 1.17 times their covalent radii and 0.7 Å of both atoms' shortest: V–N 16.2 per nm² at 1.87–2.57 Å, V–In 10.8 per nm² at 2.54–2.93 Å", "structure": {"cell_A": [[5.368, 5.762, 0.0], [-10.736, 5.762, 0.0], [0.0, 0.0, 44.8]], "symbols": "Al Al N N In In N N Al Al N N In In N N Al Al N N In In N N Al Al N N In In N N Al Al N N In In N N Al Al N N In In N N Al Al N N In In N N Al Al N N In In N N Al Al N N In In N N Al Al N N In In N N Al Al N N In In N N Al Al N N In In N N Al Al N N In In N N Al Al N N In In N N Al Al N N In In N N Al Al N N In In N N Al Al N N In In N N Al Al N N In In N N Al V C V Al V C V Al V C V Al V C V Al V C V Al V C V Al V C V Al V C V Al V C V Al V C V Al V C V Al V C V Al V C V Al V C V Al V C V Al V C V Al V C V Al V C V Al V C V Al V C V Al V C V Al V C V Al V C V Al V C V Al V C V Al V C V", "substrate_atoms": 144, "positions_from_the_learned_potential_A": [[-2.61, 9.35, 7.13], [-5.29, 7.94, 7.13], [-6.23, 3.67, 6.81], [-3.54, 7.86, 6.81], [-5.39, 10.55, 8.4], [-2.71, 6.74, 8.4], [-8.59, 4.67, 8.52], [-0.54, 6.86, 8.52], [-2.67, 9.56, 10.16], [-5.35, 7.73, 10.16], [-6.15, 3.68, 10.11], [-3.47, 7.85, 10.11], [-5.36, 10.51, 11.77], [-2.68, 6.78, 11.77], [-8.55, 4.67, 11.77], [-0.5, 6.86, 11.77], [-2.67, 9.57, 13.41], [-5.36, 7.72, 13.41], [-6.16, 3.65, 13.41], [-3.48, 7.87, 13.41], [-5.36, 10.51, 15.06], [-2.68, 6.78, 15.06], [-8.55, 4.67, 15.06], [-0.5, 6.86, 15.06], [-2.67, 9.57, 16.7], [-5.36, 7.72, 16.7], [-6.16, 3.65, 16.7], [-3.48, 7.87, 16.7], [-5.36, 10.51, 18.35], [-2.68, 6.78, 18.35], [-8.55, 4.67, 18.35], [-0.5, 6.86, 18.35], [-2.67, 9.57, 19.99], [-5.36, 7.72, 19.99], [-6.16, 3.65, 19.99], [-3.48, 7.87, 19.99], [-5.39, 10.53, 21.59], [-2.67, 6.74, 21.58], [-8.59, 4.69, 21.62], [-0.51, 6.8, 21.56], [-2.72, 9.59, 23.21], [-5.31, 7.67, 23.17], [-6.23, 3.59, 23.2], [-3.49, 7.89, 23.18], [-5.36, 10.3, 24.85], [-2.38, 7.13, 24.82], [-8.5, 4.59, 24.99], [-4.6, 2.52, 25.91], [2.76, 3.59, 7.13], [0.07, 2.18, 7.13], [-6.23, 9.43, 6.81], [1.82, 2.1, 6.81], [-0.03, 4.79, 8.4], [-8.08, 6.74, 8.4], [2.15, 4.67, 8.52], [-5.9, 6.86, 8.52], [2.7, 3.79, 10.16], [0.02, 1.97, 10.16], [-6.15, 9.44, 10.11], [1.9, 2.08, 10.11], [0.0, 4.75, 11.77], [-8.05, 6.78, 11.77], [2.19, 4.67, 11.77], [-5.87, 6.86, 11.77], [2.7, 3.81, 13.41], [0.01, 1.96, 13.41], [-6.16, 9.41, 13.41], [1.89, 2.11, 13.41], [0.0, 4.75, 15.06], [-8.05, 6.78, 15.06], [2.19, 4.67, 15.06], [-5.87, 6.86, 15.06], [2.7, 3.81, 16.7], [0.01, 1.96, 16.7], [-6.16, 9.41, 16.7], [1.89, 2.11, 16.7], [0.0, 4.75, 18.35], [-8.05, 6.78, 18.35], [2.19, 4.67, 18.35], [-5.87, 6.86, 18.35], [2.7, 3.81, 19.99], [0.01, 1.96, 19.99], [-6.16, 9.41, 19.99], [1.89, 2.11, 19.99], [0.01, 4.7, 21.65], [-8.07, 6.77, 21.6], [2.2, 4.66, 21.72], [-5.89, 6.83, 21.59], [2.71, 3.74, 23.34], [0.03, 1.94, 23.41], [-6.16, 9.33, 23.22], [1.87, 2.09, 23.26], [-0.32, 5.07, 24.78], [-7.89, 6.84, 24.82], [2.53, 4.14, 25.34], [-4.96, 7.58, 25.84], [-2.61, 3.59, 7.13], [0.07, 7.94, 7.13], [-0.86, 3.67, 6.81], [-3.54, 2.1, 6.81], [-5.39, 4.79, 8.4], [2.66, 6.74, 8.4], [-3.22, 4.67, 8.52], [-0.54, 1.09, 8.52], [-2.67, 3.79, 10.16], [0.02, 7.73, 10.16], [-0.78, 3.68, 10.11], [-3.47, 2.08, 10.11], [-5.36, 4.75, 11.77], [2.69, 6.78, 11.77], [-3.18, 4.67, 11.77], [-0.5, 1.09, 11.77], [-2.67, 3.81, 13.41], [0.01, 7.72, 13.41], [-0.8, 3.65, 13.41], [-3.48, 2.11, 13.41], [-5.36, 4.75, 15.06], [2.69, 6.78, 15.06], [-3.18, 4.67, 15.06], [-0.5, 1.09, 15.06], [-2.67, 3.81, 16.7], [0.01, 7.72, 16.7], [-0.8, 3.65, 16.7], [-3.48, 2.11, 16.7], [-5.36, 4.75, 18.35], [2.69, 6.78, 18.35], [-3.18, 4.67, 18.35], [-0.5, 1.09, 18.35], [-2.67, 3.81, 19.99], [0.01, 7.72, 19.99], [-0.8, 3.65, 19.99], [-3.48, 2.11, 19.99], [-5.35, 4.74, 21.6], [2.7, 6.78, 21.62], [-3.18, 4.66, 21.7], [-0.5, 1.1, 21.73], [-2.7, 3.84, 23.38], [0.01, 7.72, 23.11], [-0.84, 3.59, 23.32], [-3.51, 2.15, 23.23], [-5.71, 4.92, 24.78], [2.23, 6.62, 24.86], [-2.92, 4.85, 25.2], [-0.08, 1.11, 25.34], [-3.42, 5.21, 37.99], [-1.89, 4.63, 35.78], [-2.03, 6.26, 34.66], [-3.4, 5.23, 33.52], [-1.85, 4.65, 31.37], [-3.39, 5.24, 29.26], [-2.03, 6.23, 28.08], [-1.98, 4.62, 26.94], [-6.31, 4.77, 37.99], [-4.78, 4.19, 35.78], [-4.92, 5.82, 34.66], [-6.29, 4.78, 33.52], [-4.74, 4.21, 31.37], [-6.31, 4.79, 29.18], [-4.93, 5.8, 28.16], [-4.72, 4.07, 27.02], [1.12, 3.44, 37.99], [2.65, 2.86, 35.78], [2.52, 4.49, 34.66], [1.15, 3.45, 33.52], [-8.05, 8.64, 31.37], [1.13, 3.41, 29.19], [2.53, 4.49, 28.17], [2.65, 3.01, 26.9], [-1.77, 2.99, 37.99], [-0.24, 2.41, 35.78], [-0.37, 4.04, 34.66], [-1.74, 3.01, 33.52], [-0.2, 2.44, 31.37], [-1.69, 3.01, 29.21], [-0.38, 4.02, 28.05], [-0.29, 2.31, 26.87], [-4.66, 2.55, 37.99], [-3.13, 1.97, 35.78], [-3.26, 3.6, 34.66], [-4.63, 2.57, 33.52], [-3.09, 1.99, 31.37], [-4.68, 2.56, 29.28], [-3.25, 3.61, 28.19], [-3.25, 1.97, 27.16], [-2.18, 7.87, 37.99], [-0.65, 7.29, 35.78], [-0.79, 8.92, 34.66], [-2.16, 7.89, 33.52], [-0.62, 7.31, 31.37], [-2.14, 7.88, 29.19], [-0.82, 8.93, 28.06], [-0.57, 7.35, 26.94], [-7.96, 6.98, 37.99], [-6.44, 6.4, 35.78], [-6.57, 8.03, 34.66], [-7.94, 7.0, 33.52], [-6.4, 6.43, 31.37], [-7.97, 6.99, 29.15], [-6.6, 8.05, 28.13], [-6.31, 6.5, 26.97], [-0.12, 0.78, 37.99], [-9.33, 5.96, 35.78], [1.28, 1.83, 34.66], [-0.09, 0.8, 33.52], [-9.29, 5.98, 31.37], [-0.07, 0.81, 29.2], [1.26, 1.83, 27.97], [-9.39, 5.93, 26.86], [2.36, 6.1, 37.99], [3.89, 5.52, 35.78], [-1.61, 1.38, 34.66], [2.39, 6.11, 33.52], [3.93, 5.54, 31.37], [2.41, 6.11, 29.24], [-1.59, 1.36, 28.08], [3.85, 5.51, 26.86], [-0.53, 5.65, 37.99], [1.0, 5.07, 35.78], [0.87, 6.7, 34.66], [-0.51, 5.67, 33.52], [1.04, 5.1, 31.37], [-0.52, 5.65, 29.2], [0.84, 6.65, 28.15], [1.05, 5.0, 27.0], [-3.83, 10.09, 37.99], [-2.31, 9.5, 35.78], [-7.81, 5.37, 34.66], [-3.81, 10.1, 33.52], [-2.27, 9.53, 31.37], [-3.79, 10.14, 29.19], [-7.81, 5.39, 28.0], [-2.35, 9.6, 26.86], [-6.72, 9.64, 37.99], [-5.2, 9.06, 35.78], [-5.33, 10.69, 34.66], [-6.7, 9.66, 33.52], [-5.16, 9.09, 31.37], [-6.69, 9.68, 29.23], [-5.35, 10.71, 28.08], [-5.21, 8.95, 27.09], [-5.07, 7.43, 37.99], [-3.54, 6.84, 35.78], [-3.68, 8.48, 34.66], [-5.05, 7.44, 33.52], [-3.51, 6.87, 31.37], [-5.06, 7.45, 29.28], [-3.65, 8.5, 28.11], [-3.65, 6.85, 27.07]], "relaxed_positions_A": [[-2.61, 9.35, 7.13], [-5.29, 7.94, 7.13], [-6.23, 3.67, 6.81], [-3.54, 7.86, 6.81], [-5.39, 10.55, 8.4], [-2.71, 6.74, 8.4], [-8.59, 4.67, 8.52], [-0.54, 6.86, 8.52], [-2.67, 9.56, 10.16], [-5.35, 7.73, 10.16], [-6.15, 3.68, 10.11], [-3.47, 7.85, 10.11], [-5.36, 10.51, 11.77], [-2.68, 6.78, 11.77], [-8.55, 4.67, 11.77], [-0.5, 6.86, 11.77], [-2.67, 9.57, 13.41], [-5.36, 7.72, 13.41], [-6.16, 3.65, 13.41], [-3.48, 7.87, 13.41], [-5.36, 10.51, 15.06], [-2.68, 6.78, 15.06], [-8.55, 4.67, 15.06], [-0.5, 6.86, 15.06], [-2.67, 9.57, 16.7], [-5.36, 7.72, 16.7], [-6.16, 3.65, 16.7], [-3.48, 7.87, 16.7], [-5.36, 10.51, 18.35], [-2.68, 6.78, 18.35], [-8.55, 4.67, 18.35], [-0.5, 6.86, 18.35], [-2.67, 9.57, 19.99], [-5.36, 7.72, 19.99], [-6.16, 3.65, 19.99], [-3.48, 7.87, 19.99], [-5.39, 10.52, 21.63], [-2.67, 6.75, 21.62], [-8.58, 4.69, 21.62], [-0.51, 6.79, 21.54], [-2.7, 9.6, 23.25], [-5.34, 7.64, 23.16], [-6.2, 3.6, 23.22], [-3.51, 7.9, 23.2], [-5.33, 10.29, 24.87], [-2.4, 7.1, 24.83], [-8.48, 4.62, 24.98], [-4.63, 2.51, 25.95], [2.76, 3.59, 7.13], [0.07, 2.18, 7.13], [-6.23, 9.43, 6.81], [1.82, 2.1, 6.81], [-0.03, 4.79, 8.4], [-8.08, 6.74, 8.4], [2.15, 4.67, 8.52], [-5.9, 6.86, 8.52], [2.7, 3.79, 10.16], [0.02, 1.97, 10.16], [-6.15, 9.44, 10.11], [1.9, 2.08, 10.11], [0.0, 4.75, 11.77], [-8.05, 6.78, 11.77], [2.19, 4.67, 11.77], [-5.87, 6.86, 11.77], [2.7, 3.81, 13.41], [0.01, 1.96, 13.41], [-6.16, 9.41, 13.41], [1.89, 2.11, 13.41], [0.0, 4.75, 15.06], [-8.05, 6.78, 15.06], [2.19, 4.67, 15.06], [-5.87, 6.86, 15.06], [2.7, 3.81, 16.7], [0.01, 1.96, 16.7], [-6.16, 9.41, 16.7], [1.89, 2.11, 16.7], [0.0, 4.75, 18.35], [-8.05, 6.78, 18.35], [2.19, 4.67, 18.35], [-5.87, 6.86, 18.35], [2.7, 3.81, 19.99], [0.01, 1.96, 19.99], [-6.16, 9.41, 19.99], [1.89, 2.11, 19.99], [0.0, 4.68, 21.68], [-8.07, 6.78, 21.63], [2.19, 4.66, 21.72], [-5.9, 6.83, 21.54], [2.7, 3.75, 23.41], [0.03, 1.95, 23.46], [-6.18, 9.32, 23.24], [1.87, 2.09, 23.29], [-0.33, 5.07, 24.79], [-7.85, 6.83, 24.83], [2.53, 4.19, 25.4], [-4.95, 7.56, 25.91], [-2.61, 3.59, 7.13], [0.07, 7.94, 7.13], [-0.86, 3.67, 6.81], [-3.54, 2.1, 6.81], [-5.39, 4.79, 8.4], [2.66, 6.74, 8.4], [-3.22, 4.67, 8.52], [-0.54, 1.09, 8.52], [-2.67, 3.79, 10.16], [0.02, 7.73, 10.16], [-0.78, 3.68, 10.11], [-3.47, 2.08, 10.11], [-5.36, 4.75, 11.77], [2.69, 6.78, 11.77], [-3.18, 4.67, 11.77], [-0.5, 1.09, 11.77], [-2.67, 3.81, 13.41], [0.01, 7.72, 13.41], [-0.8, 3.65, 13.41], [-3.48, 2.11, 13.41], [-5.36, 4.75, 15.06], [2.69, 6.78, 15.06], [-3.18, 4.67, 15.06], [-0.5, 1.09, 15.06], [-2.67, 3.81, 16.7], [0.01, 7.72, 16.7], [-0.8, 3.65, 16.7], [-3.48, 2.11, 16.7], [-5.36, 4.75, 18.35], [2.69, 6.78, 18.35], [-3.18, 4.67, 18.35], [-0.5, 1.09, 18.35], [-2.67, 3.81, 19.99], [0.01, 7.72, 19.99], [-0.8, 3.65, 19.99], [-3.48, 2.11, 19.99], [-5.36, 4.75, 21.62], [2.71, 6.78, 21.64], [-3.19, 4.66, 21.68], [-0.49, 1.1, 21.72], [-2.72, 3.84, 23.4], [-0.01, 7.71, 23.12], [-0.86, 3.59, 23.32], [-3.53, 2.14, 23.24], [-5.58, 4.99, 24.75], [2.25, 6.65, 24.9], [-3.06, 4.87, 25.15], [-0.1, 1.13, 25.33], [-3.4, 5.21, 38.03], [-1.88, 4.63, 35.82], [-2.01, 6.26, 34.7], [-3.38, 5.23, 33.56], [-1.84, 4.65, 31.41], [-3.38, 5.22, 29.29], [-2.02, 6.21, 28.1], [-1.97, 4.6, 26.96], [-6.29, 4.77, 38.03], [-4.77, 4.19, 35.82], [-4.9, 5.82, 34.7], [-6.27, 4.78, 33.56], [-4.73, 4.21, 31.41], [-6.3, 4.77, 29.22], [-4.92, 5.79, 28.21], [-4.72, 4.07, 27.03], [1.14, 3.44, 38.03], [2.67, 2.86, 35.82], [2.54, 4.49, 34.7], [1.16, 3.46, 33.56], [-8.03, 8.64, 31.41], [1.13, 3.42, 29.22], [2.52, 4.47, 28.2], [2.64, 2.97, 26.96], [-1.75, 3.0, 38.03], [-0.22, 2.41, 35.82], [-0.36, 4.04, 34.7], [-1.73, 3.01, 33.56], [-0.18, 2.44, 31.41], [-1.69, 3.0, 29.24], [-0.38, 4.01, 28.06], [-0.31, 2.28, 26.88], [-4.64, 2.55, 38.03], [-3.11, 1.97, 35.82], [-3.25, 3.6, 34.7], [-4.62, 2.57, 33.56], [-3.07, 1.99, 31.41], [-4.67, 2.56, 29.3], [-3.24, 3.6, 28.22], [-3.21, 1.97, 27.2], [-2.16, 7.87, 38.03], [-0.64, 7.29, 35.82], [-0.77, 8.92, 34.7], [-2.14, 7.89, 33.56], [-0.6, 7.31, 31.41], [-2.13, 7.87, 29.22], [-0.83, 8.92, 28.08], [-0.55, 7.33, 26.97], [-7.94, 6.98, 38.03], [-6.42, 6.4, 35.82], [-6.55, 8.03, 34.7], [-7.92, 7.0, 33.56], [-6.38, 6.43, 31.41], [-7.97, 6.97, 29.19], [-6.6, 8.04, 28.18], [-6.3, 6.49, 27.03], [-0.1, 0.78, 38.03], [-9.31, 5.96, 35.82], [1.3, 1.83, 34.7], [-0.07, 0.8, 33.56], [-9.27, 5.98, 31.41], [-0.06, 0.81, 29.24], [1.26, 1.81, 28.01], [-9.41, 5.89, 26.89], [2.38, 6.1, 38.03], [3.91, 5.52, 35.82], [-1.59, 1.38, 34.7], [2.4, 6.11, 33.56], [3.95, 5.54, 31.41], [2.4, 6.1, 29.27], [-1.58, 1.34, 28.12], [3.83, 5.43, 26.89], [-0.51, 5.66, 38.03], [1.02, 5.07, 35.82], [0.88, 6.7, 34.7], [-0.49, 5.67, 33.56], [1.05, 5.1, 31.41], [-0.51, 5.64, 29.22], [0.84, 6.64, 28.17], [1.05, 4.96, 26.98], [-3.82, 10.09, 38.03], [-2.29, 9.51, 35.82], [-7.79, 5.37, 34.7], [-3.79, 10.1, 33.56], [-2.25, 9.53, 31.41], [-3.8, 10.13, 29.24], [-7.82, 5.38, 28.05], [-2.4, 9.6, 26.89], [-6.71, 9.64, 38.03], [-5.18, 9.06, 35.82], [-5.31, 10.69, 34.7], [-6.68, 9.66, 33.56], [-5.14, 9.09, 31.41], [-6.68, 9.67, 29.27], [-5.35, 10.71, 28.13], [-5.23, 8.95, 27.13], [-5.05, 7.43, 38.03], [-3.53, 6.85, 35.82], [-3.66, 8.48, 34.7], [-5.03, 7.44, 33.56], [-3.49, 6.87, 31.41], [-5.05, 7.44, 29.33], [-3.65, 8.49, 28.16], [-3.65, 6.85, 27.12]], "largest_force_eV_per_A": 0.052}, "notes_on_the_results": {"warnings": ["The Fermi level has reached r²SCAN's own conduction band, whose carriers hold it back, so the barriers are less sure. The edges are read just behind the relaxed atoms.", "The joined cell has rearranged, moving an atom of N in AlInN₂ by 2.1 Å, and another search could end elsewhere.", "The crystals have begun to react or mix, and the values include that. These atoms have lost at least half of their shortest bonds to their own crystal, and are bonded to the other: 3 N of AlInN₂ (from In to V) and 1 In of AlInN₂ (from N to V)."]}, "run_times": ["structure search with the learned potential PET-MAD and D3 (248 atoms): 867 s on 16 vCPUs (AMD EPYC).", "r²SCAN+rVV10 potentials and edges of a bulk crystal in our DFT code (8 atoms): 5 s on 16 vCPUs (AMD EPYC).", "HSE06 band edges of a bulk crystal in our DFT code (8 atoms): 9 s on 16 vCPUs (AMD EPYC).", "r²SCAN+rVV10 relaxation of a slab in our DFT code, 5 runs (104 to 248 atoms): 52 to 929 s each on 16 vCPUs (AMD EPYC, Intel Xeon).", "r²SCAN+rVV10 single point of a slab in our DFT code, 2 runs (248 atoms): 289 to 520 s each on 60 vCPUs (Intel Xeon).", "r²SCAN+rVV10 single point of a slab in our DFT code, 3 runs (104 to 144 atoms): 69 to 137 s each on 16 vCPUs (AMD EPYC, Intel Xeon)."]}